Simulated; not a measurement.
{"property": "cleavage with guests", "host": "Cu", "host_structure": "fcc", "plane": "(1 1 1)", "guest": "B between sites", "coverage": "4.52 per nm², which is 1 in 4 of the plane's own cells", "series": ["The cleavage of fcc Cu on (1 1 1), with guests between sites, 1 in 4 cells", "The cleavage of fcc Cu on (1 1 1), with B between sites"], "definition": "The guests lie in an ordered sheet at the cut. The work of separation is the energy to part the crystal at a cut, per unit area, and so is the sum of the two new faces' energies. The rigid one moves the two sides apart with no atom relaxed, and the traction is its slope with the opening. The relaxed work's change for each guest is the guest's energy on the new face less that in the crystal, which is the segregation energy in Rice and Wang's theory of embrittlement. A negative one weakens the crystal. The number of guests is fixed, as in a fast fracture, and every cell is neutral. The relaxed work takes them from their lowest form in the crystal to their lowest on a face, and the rigid one parts the crystal as it has relaxed around them. The rigid values are those of one cut. The cut one layer further along, or one that leaves the guests on the other half, can be weaker. Other defects of the same atoms in the crystal, such as a guest on a host atom's site, with that atom pushed out, weren't searched, and may be lower. The z axis is the plane's normal, so a slab's upper face is (1 1 1).", "method": "r²SCAN in VASP 6.6.1 (a patched build), on 28 sites that are 14.4 Å thick, in a cell of 5.05 × 5.05 Å at 60°, with about 12.5 Å of vacuum once they're apart. The learned potential PET-MAD ranked the plane's cuts, of which r²SCAN's lowest was taken, and searched the clean faces for a reconstruction in this cell. It then relaxed the guest from a grid over the faces and from just under them, and from the crystal's empty spheres near the cut, in 137 relaxations. r²SCAN relaxed the lowest forms, and every value and structure here is DFT's. In the crystal the plane's lattice and the cell's lean were held, and its height relaxed on the coarser mesh, so the traction at no opening isn't quite zero. The guest was given no moment of its own in its relaxations. Proposed forms in which a layer peels off, or a whole dense plane of a clean face slides onto other sites, were left out, since in a metastable crystal they begin another phase. The slab's middle, with 4 of its atoms, was held as in the crystal. The rest was relaxed on 36 k-points, and the energy is on 108 k-points, with Methfessel–Paxton smearing of 0.3 eV and, where its faces differ, a dipole correction. A relaxation had that only if the slab has a gap and its two vacuum levels differ by over 1 eV. The closed cell has the same points in the plane, and its cut was opened by lengthening its third vector, with fewer points along that as it opens, which can move the curve's tail by up to 3% of the work. All values are from plane waves to 600 eV and the PAW datasets Cu_GW and B_GW. Stresses were corrected for the basis's Pulay stress. The clean cells were run without spin. PBEsol, RPBE and r²SCAN+rVV10 repeated the key energies, and the traction at r²SCAN's peak, as single points on its structures, strained to their own lattices, but for r²SCAN+rVV10, which is on r²SCAN's. The other functionals had the starting moments of r²SCAN's magnetic states, and tried no others. Bader's charges are from critic2. Neighbours are listed out to 3.08 Å, or to 1.22 times the nearest one's distance if that is more, and gaps are those on the k-mesh. There is no spin–orbit coupling, zero-point motion or temperature.", "known_errors": "Values of this sort haven't been checked against measurements. In a few tests, a finer k-mesh, a thicker slab or single points in a second code, our DFT code, moved a guest's change in the relaxed work by about 0.01 eV, or under 1% of its cell's work. A harder search of 9 random cases moved none by over 0.01 eV. Those forms are included, but a face, or a guest on a site, may have a lower one too. The changes in the rigid work and the traction depend far more on the guest's form, and on how it lies to the cut: with N in AlN, two equally low forms give the first as 0.0 and −1.0 eV. ", "change_in_the_relaxed_work_eV_per_guest": {"RPBE": -0.2}, "agreement_on_that_change": "The methods agree on the sign. They span 0.13 eV, or 45% of their mean size.", "change_in_the_relaxed_work_percent": {"r2SCAN": -7.2, "PBEsol": -7.1, "RPBE": -6.1, "r2SCAN+rVV10": -6.3}, "relaxed_work_of_separation_J_per_m2": {"with_guests": {"r2SCAN": 2.92, "PBEsol": 3.05, "RPBE": 2.09, "r2SCAN+rVV10": 3.49}, "clean": {"r2SCAN": 3.14, "PBEsol": 3.29, "RPBE": 2.22, "r2SCAN+rVV10": 3.72}}, "peak_traction_GPa": {"clean": {"r2SCAN": 22.2, "PBEsol": 23.7, "RPBE": 17.3, "r2SCAN+rVV10": 24.0}}, "cut": {"bonds_broken_in_the_cell": "12 Cu–Cu of 2.53 Å", "outermost_atoms": "4 Cu on both faces", "gap_between_its_atomic_planes_ang": 2.06}, "perfect_crystal_r2SCAN": {"space_group": "Fm-3m (225)", "conventional_cell_to_which_the_indices_refer": {"a_ang": 3.573}, "atoms": [{"element": "Cu", "neighbours_ang": "12 Cu at 2.527", "bader_charge_e": 0.0}]}, "guest_in_the_crystal_r2SCAN": {"distance_from_the_cut's_middle_ang": 0.0, "neighbours_ang": "6 Cu at 1.955", "bader_charge_e": -0.23, "expansion_along_the_normal_ang": 0.38, "starts_on_the_coarser_mesh": [{"start": "one of the search's", "ended": "as the one given"}, {"start": "a shake of the best", "energy_eV": 0.0}], "structure": {"cell_ang": [[5.053, 0.0, 0.0], [2.527, 4.376, 0.0], [-2.527, -1.459, 14.818]], "atoms_ang": ["Cu 1.312 0.691 1.243", "Cu 2.535 1.456 3.276", "Cu 3.797 2.174 5.347", "Cu 5.061 2.903 7.405", "Cu 6.326 3.632 9.463", "Cu 7.588 4.349 11.534", "Cu 8.811 5.114 13.566", "Cu 2.535 2.903 1.017", "Cu 3.788 3.626 3.276", "Cu 5.061 4.361 5.341", "Cu 6.325 5.091 7.405", "Cu 7.588 5.820 9.469", "Cu 8.862 6.556 11.534", "Cu 10.115 7.279 13.792", "Cu 3.758 0.691 1.243", "Cu 5.061 1.444 3.304", "Cu 6.326 2.174 5.347", "Cu 7.588 2.903 7.405", "Cu 8.851 3.632 9.463", "Cu 10.115 4.361 11.505", "Cu 11.419 5.114 13.566", "Cu 5.061 2.949 1.243", "Cu 6.335 3.626 3.276", "Cu 7.588 4.361 5.347", "Cu 8.852 5.091 7.405", "Cu 10.115 5.821 9.463", "Cu 11.368 6.556 11.534", "Cu 12.642 7.232 13.566", "B 5.061 1.444 -0.004"]}}, "guest_on_a_face_r2SCAN": {"face": "upper", "height_over_the_host's_outermost_atom_ang": -1.61, "neighbours_ang": "1 Cu at 1.904, 1 Cu at 2.012, 1 Cu at 2.033, 1 Cu at 2.064, 1 Cu at 2.162, 2 Cu at 2.196, 1 Cu at 2.875", "bader_charge_e": -0.23, "work_function_eV": {"upper_face": 4.31, "lower_face": 4.85}, "starts_on_the_coarser_mesh": [{"start": "one of the search's", "energy_eV": 0.09, "face": "upper", "height_over_the_host's_outermost_atom_ang": -1.52, "neighbours_ang": "1 Cu at 1.917, 2 Cu at 1.989, 2 Cu at 2.004, 1 Cu at 2.138, 2 Cu at 2.808, 1 Cu at 2.946"}, {"start": "one of the search's", "ended": "as the one given"}, {"start": "one of the search's", "energy_eV": 0.13, "face": "upper", "height_over_the_host's_outermost_atom_ang": -1.21, "neighbours_ang": "3 Cu at 1.945, 3 Cu at 1.999, 3 Cu at 3.021"}, {"start": "a shake of the best", "energy_eV": 0.0}], "structure": {"cell_ang": [[5.053, 0.0, 0.0], [2.527, 4.376, 0.0], [0.0, 0.0, 24.9]], "atoms_ang": ["Cu 1.265 0.725 6.298", "Cu 2.528 1.456 8.338", "Cu 3.789 2.188 10.388", "Cu 5.053 2.918 12.439", "Cu 6.316 3.641 14.472", "Cu 7.571 4.425 16.483", "Cu 8.832 4.549 18.691", "Cu 2.527 2.914 6.298", "Cu 3.791 3.645 8.338", "Cu 5.054 4.375 10.387", "Cu 6.317 5.106 12.439", "Cu 7.560 5.856 14.502", "Cu 8.837 6.510 16.533", "Cu 10.323 6.690 19.662", "Cu 3.791 0.724 6.298", "Cu 5.055 1.456 8.339", "Cu 6.318 2.187 10.389", "Cu 7.580 2.918 12.439", "Cu 8.849 3.644 14.509", "Cu 10.133 4.324 16.569", "Cu 11.401 4.836 18.713", "Cu 5.056 2.914 6.297", "Cu 6.319 3.644 8.337", "Cu 7.581 4.375 10.389", "Cu 8.844 5.106 12.439", "Cu 10.117 5.828 14.520", "Cu 11.305 6.594 16.777", "Cu 12.902 6.907 18.775", "B -0.324 -1.209 18.049"]}}, "clean_slab_r2SCAN": {"work_function_eV": 4.85, "largest_move_from_the_crystal's_sites_ang": 0.03}, "rigid_opening_clean_r2SCAN": {"columns": ["opening_ang", "energy_J_per_m2", "traction_GPa"], "rows": ["0 | 0.0 | -0.19", "0.25 | 0.274 | 18.7", "0.45 | 0.694 | 22.2", "0.65 | 1.133 | 21.2", "0.9 | 1.622 | 17.8", "1.4 | 2.318 | 10.5", "2.2 | 2.866 | 4.09", "apart | 3.148 | –"]}, "run_times": ["r²SCAN relaxation of the crystal, in VASP (1 atoms): 227 s on 16 vCPUs (AMD EPYC).", "a search of cuts and their faces on the learned potential PET-MAD (7 atoms): 66 s on 16 vCPUs (Intel Xeon).", "r²SCAN relaxation of a slab, in VASP (7 atoms): 104 s on 16 vCPUs (AMD EPYC).", "r²SCAN relaxation of a slab, from a shake, in VASP (7 atoms): 236 s on 16 vCPUs (AMD EPYC).", "a search of faces in a wider cell on the learned potential PET-MAD (28 atoms): 185 s on 16 vCPUs (AMD EPYC).", "r²SCAN relaxation of a slab, in VASP, 4 runs (28 to 29 atoms): 208 to 867 s each on 32 vCPUs (AMD EPYC, Intel Xeon).", "r²SCAN relaxation of a slab, from a shake, in VASP, 2 runs (28 to 29 atoms): 1,191 to 1,334 s each on 32 vCPUs (AMD EPYC, Intel Xeon).", "a search of a guest's sites on the learned potential PET-MAD (28 atoms): 102 s on 16 vCPUs (AMD EPYC).", "r²SCAN single point of the closed cell, in VASP, 3 runs (28 to 29 atoms): 262 to 1,061 s each on 32 vCPUs (AMD EPYC, Intel Xeon).", "r²SCAN single point of a slab, in VASP, 4 runs (28 to 29 atoms): 342 to 2,621 s each on 32 vCPUs (AMD EPYC).", "r²SCAN single point of a partly opened cut, in VASP, 13 runs (28 to 29 atoms): 315 to 802 s each on 32 vCPUs (AMD EPYC, Intel Xeon).", "PBEsol relaxation of the crystal, in VASP (1 atoms): 38 s on 16 vCPUs (AMD EPYC).", "PBEsol single point of the closed cell, in VASP, 2 runs (28 to 29 atoms): 437 to 480 s each on 32 vCPUs (AMD EPYC).", "PBEsol single point of a slab, in VASP, 4 runs (28 to 29 atoms): 281 to 720 s each on 32 vCPUs (AMD EPYC, Intel Xeon).", "PBEsol single point of a partly opened cut, in VASP, 2 runs (28 to 29 atoms): 206 to 276 s each on 32 vCPUs (AMD EPYC).", "RPBE relaxation of the crystal, in VASP (1 atoms): 43 s on 16 vCPUs (AMD EPYC).", "RPBE single point of the closed cell, in VASP, 2 runs (28 to 29 atoms): 441 to 726 s each on 32 vCPUs (AMD EPYC).", "RPBE single point of a slab, in VASP, 4 runs (28 to 29 atoms): 289 to 1,325 s each on 32 vCPUs (AMD EPYC).", "RPBE single point of a partly opened cut, in VASP, 2 runs (28 to 29 atoms): 268 to 455 s each on 32 vCPUs (AMD EPYC, Intel Xeon).", "r²SCAN+rVV10 single point of the closed cell, in VASP, 2 runs (28 to 29 atoms): 821 to 982 s each on 32 vCPUs (AMD EPYC).", "r²SCAN+rVV10 single point of a slab, in VASP, 4 runs (28 to 29 atoms): 476 to 1,751 s each on 32 vCPUs (AMD EPYC, Intel Xeon).", "r²SCAN+rVV10 single point of a partly opened cut, in VASP, 2 runs (28 to 29 atoms): 472 to 475 s each on 32 vCPUs (AMD EPYC, Intel Xeon).", "a search of a guest's sites under the faces on the learned potential PET-MAD (28 atoms): 27 s on 16 vCPUs (Intel Xeon).", "a search of a guest's sites in the crystal on the learned potential PET-MAD (28 atoms): 108 s on 16 vCPUs (Intel Xeon).", "r²SCAN relaxation of the crystal with its guest, in VASP (29 atoms): 282 s on 32 vCPUs (AMD EPYC).", "r²SCAN relaxation of the crystal with its guest, from a shake, in VASP (29 atoms): 1,986 s on 32 vCPUs (AMD EPYC)."]}